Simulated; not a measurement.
{"material": "I4/mmm Sr₃Ti₂O₇(001) on P2₁/c ZnAs₂(100)", "family": "junctions of semiconductors and insulators", "design": {"substrate": "ZnAs2", "film": "Sr3Ti2O7", "fit": 1}, "method": "One abrupt interface between two stoichiometric slabs in vacuum, at 0 K, with the film strained to the substrate. Indices are on the axes of each space group's standard setting. Each crystal was relaxed beforehand in r²SCAN+rVV10 in VASP. The learned potential PET-MAD ranked its faces and endings, and with D3 chose the arrangement, and but for magnetic metals and some other magnets set the film's thinning and inner displacements and each slab's far face, which DFT holds as they are. r²SCAN+rVV10 in our DFT code (PAW, 480 eV, dipole correction) relaxed up to 6 Å on each side of the interface, and the same atoms of each slab alone, for up to three pairs of endings. The values are those of the pair with the highest work of separation less the cost of its two cuts, which is the potential's less what the bare slabs gain in DFT. Band edges are those of the unstrained bulk crystals in HSE06, plus any spin–orbit shift from r²SCAN in VASP, lined up by the atoms' potentials in each slab's middle, and followed to the interface along any field there.", "check_against_measurements": {"summary": "The valence offsets were compared with published measurements on 103 pairs, whatever face was measured, and the conduction offsets on 40, many of them derived from measured gaps. They were 0.91 and 0.93 eV off (root mean square). Half of the valence offsets were within 0.38 eV, but 19 missed by over 1 eV, and the worst by 3.9 eV. Sorted afterwards, those with a face that is said to be made neutral by a partly filled plane, or with a warning of a field, did no better than predicting no change, and those with a gap of over 6 eV were about 1.2 eV off. The work and the dipole are unchecked. About a fifth of the library was added after this comparison: most of its magnets, ordered alloys and semimetals, every crystal of over 24 atoms, and those with Pr, Nd or a noble gas.", "properties": {"valence offset": {"bar": "missed, with a mean error in a change of 0.92 eV, against a bar of 0.35 and 1.76 for predicting no change", "least_change_taken_as_resolved": "0.95 eV"}, "conduction offset": {"bar": "missed, with a mean error in a change of 0.70 eV, against a bar of 0.35 and 1.42 for predicting no change", "least_change_taken_as_resolved": "0.95 eV"}}}, "known_limit": "Our DFT code often warns that a k-mesh, which is shifted off Γ, lacks the crystal's symmetry. For 107 bulk crystals with that warning, the HSE06 gaps were within 0.1 eV of VASP's. Its effect on the slabs is untested.", "warnings": ["Nothing tests how far the two crystals would react in time, or whether this interface could be grown. Other faces, endings or oxygen contents can give very different values."], "substrate": {"formula": "ZnAs2", "space_group": "P2_1/c", "lattice_lengths_A": [9.262, 7.651, 7.978], "face": "(100)", "cells_in_the_ending": 1, "outer_planes_before_relaxing": "Zn₂As₂, As₄ at 1.3 Å, Zn₂As₂ at 2.8 Å", "on_the_relaxed_bare_face": "each element's outermost atom lies at a depth of 0.0 Å for As and 0.5 Å for Zn", "hse06_gap_eV": 0.88, "r2scan_rvv10_gap_without_spin_orbit_coupling_eV": 0.49, "spin_orbit_coupling_included": true, "bare_ionisation_energy_eV": 4.61, "bare_electron_affinity_eV": 3.73}, "film": {"formula": "Sr3Ti2O7", "space_group": "I4/mmm", "lattice_lengths_A": [3.896, 3.896, 20.329], "face": "(001)", "cells_in_the_ending": 1, "outer_planes_before_relaxing": "SrO, TiO₂ at 2.0 Å", "on_the_relaxed_bare_face": "each element's outermost atom lies at a depth of 0.0 Å for O, 0.2 Å for Sr and 1.9 Å for Ti", "note": "The lattice lengths are the unstrained crystal's, and the bare levels the strained film's.", "hse06_gap_eV": 3.45, "r2scan_rvv10_gap_without_spin_orbit_coupling_eV": 2.35, "spin_orbit_coupling_included": true, "bare_ionisation_energy_eV": 4.76, "bare_electron_affinity_eV": 1.31}, "fit": "4 cells of Sr₃Ti₂O₇(001) on 1 of ZnAs₂(100), with [100] along [010], in 61.0 Å² and 168 atoms; the film is strained by +2.4% and −1.8% in the plane and +0.0% along its normal", "values": {"valence_offset_eV": -2.73, "conduction_offset_eV": -0.16, "work_of_separation_J_per_m2": 0.62, "shortest_distance_across_A": 2.03, "interface_dipole_eV": -2.58, "alignment": "staggered (type II), with the lower conduction edge in Sr₃Ti₂O₇ and the higher valence edge in ZnAs₂"}, "standard_errors": {}, "definitions": {"valence_offset_eV": "The film's valence edge less the substrate's.", "conduction_offset_eV": "The film's conduction edge less the substrate's.", "work_of_separation_J_per_m2": "The energy to part the interface into two relaxed slabs, with the film still strained.", "shortest_distance_across_A": "The shortest distance between an atom of the substrate and one of the film.", "interface_dipole_eV": "How far joining raises the film's levels against the substrate's, from where a common vacuum level puts them."}, "search": ["the learned potential PET-MAD, with D3's dispersion, relaxed 32 placings, and has a work of separation of 0.62 J/m² for this one", "ZnAs₂ ends, before relaxing and in one cell of its face, in Zn₂As₂, As₄ at 1.3 Å, Zn₂As₂ at 2.8 Å", "Sr₃Ti₂O₇ ends, before relaxing and in one cell of its face, in SrO, TiO₂ at 2.0 Å"], "other_endings": [], "bonding": "shortest distance across 2.03 Å (O–Zn, the film's atom first); contacts within 1.17 times their covalent radii and 0.7 Å of both atoms' shortest: O–Zn 3.3 per nm² at 2.03 Å, Sr–As 3.3 per nm² at 3.15 Å", "structure": {"cell_A": [[7.651, 0.0, 0.0], [0.0, 7.978, 0.0], [0.0, 0.0, 60.48]], "symbols": "Zn Zn As As As As As As Zn Zn As As As As Zn Zn As As As As As As Zn Zn Zn Zn As As As As As As Zn Zn As As As As Zn Zn As As As As As As Zn Zn Zn Zn As As As As As As Zn Zn As As As As Zn Zn As As As As As As Zn Zn O Sr Ti O O Sr O O O Ti Sr O O Sr Ti O O Sr O O O Ti Sr O O Sr Ti O O Sr O O O Ti Sr O O Sr Ti O O Sr O O O Ti Sr O O Sr Ti O O Sr O O O Ti Sr O O Sr Ti O O Sr O O O Ti Sr O O Sr Ti O O Sr O O O Ti Sr O O Sr Ti O O Sr O O O Ti Sr O", "substrate_atoms": 72, "positions_from_the_learned_potential_A": [[4.9, 4.98, 8.11], [6.58, 0.99, 8.11], [4.22, 0.97, 7.56], [7.25, 4.96, 7.56], [3.85, 2.94, 8.98], [7.62, 6.94, 8.98], [3.89, 7.01, 9.04], [7.59, 3.02, 9.04], [1.9, 6.97, 10.45], [1.92, 2.98, 10.45], [5.69, 3.0, 10.6], [5.79, 6.99, 10.6], [1.95, 4.98, 11.78], [1.87, 0.99, 11.78], [5.75, 1.01, 11.95], [5.72, 4.99, 11.95], [3.74, 1.01, 13.34], [0.09, 5.0, 13.34], [3.77, 4.97, 13.38], [0.06, 0.98, 13.38], [3.25, 6.99, 14.67], [0.57, 3.0, 14.67], [3.05, 2.98, 14.71], [0.77, 6.97, 14.71], [4.6, 6.98, 16.71], [6.88, 2.99, 16.71], [4.4, 2.98, 16.74], [7.08, 6.96, 16.74], [3.88, 4.99, 18.03], [7.59, 1.01, 18.03], [3.91, 0.97, 18.07], [7.57, 4.96, 18.07], [1.91, 0.99, 19.49], [1.92, 4.98, 19.49], [5.7, 4.98, 19.62], [5.77, 0.99, 19.62], [1.95, 6.98, 20.84], [1.88, 2.99, 20.84], [5.74, 2.99, 20.97], [5.73, 6.98, 20.97], [3.74, 3.01, 22.39], [0.09, 7.0, 22.39], [3.77, 6.97, 22.43], [0.06, 2.98, 22.43], [3.25, 1.01, 23.72], [0.57, 5.0, 23.72], [3.05, 4.98, 23.75], [0.77, 0.99, 23.75], [4.6, 1.0, 25.75], [6.88, 4.99, 25.75], [4.4, 4.97, 25.78], [7.08, 0.98, 25.78], [3.88, 6.99, 27.07], [7.59, 3.0, 27.07], [3.91, 2.97, 27.11], [7.57, 6.96, 27.11], [1.91, 2.98, 28.51], [1.91, 6.97, 28.51], [5.71, 7.0, 28.68], [5.77, 3.01, 28.68], [2.15, 0.98, 29.83], [1.67, 4.97, 29.82], [5.74, 5.01, 30.02], [5.74, 1.02, 30.02], [3.62, 4.97, 31.23], [0.2, 0.98, 31.23], [3.85, 0.94, 31.59], [7.62, 4.93, 31.58], [3.4, 3.11, 32.71], [0.41, 7.09, 32.71], [3.09, 6.71, 32.86], [0.72, 2.72, 32.86], [5.72, 4.22, 52.92], [3.81, 6.22, 52.72], [1.9, 0.24, 51.02], [3.81, 4.22, 50.97], [5.72, 6.21, 50.98], [3.81, 6.22, 48.99], [1.9, 0.23, 49.01], [3.81, 0.23, 47.07], [1.89, 6.22, 47.07], [1.9, 0.23, 47.04], [3.81, 6.22, 45.28], [1.89, 0.23, 45.09], [3.81, 6.22, 42.8], [1.89, 0.23, 42.61], [3.81, 6.22, 40.84], [5.72, 6.22, 40.81], [3.81, 4.22, 40.81], [1.89, 0.26, 38.88], [3.81, 6.13, 38.84], [1.9, 6.23, 36.93], [3.83, 0.18, 37.06], [3.8, 6.31, 36.95], [1.91, 0.38, 35.17], [3.71, 6.45, 34.74], [1.89, 4.22, 52.92], [7.64, 6.22, 52.72], [5.72, 0.24, 51.02], [7.63, 4.22, 50.97], [1.9, 6.21, 50.98], [7.64, 6.22, 48.99], [5.72, 0.23, 49.01], [7.63, 0.23, 47.07], [5.72, 6.22, 47.07], [5.72, 0.23, 47.04], [7.63, 6.22, 45.28], [5.72, 0.23, 45.09], [7.63, 6.22, 42.8], [5.72, 0.23, 42.61], [7.63, 6.22, 40.84], [1.9, 6.22, 40.81], [7.63, 4.22, 40.81], [5.73, 0.26, 38.87], [7.6, 6.26, 38.87], [5.68, 6.18, 36.85], [7.59, 0.23, 36.76], [7.6, 6.28, 36.86], [5.7, 0.24, 35.0], [7.58, 5.9, 35.09], [5.72, 0.23, 52.92], [3.81, 2.23, 52.72], [1.9, 4.23, 51.02], [3.81, 0.23, 50.97], [5.72, 2.22, 50.98], [3.81, 2.23, 48.99], [1.9, 4.22, 49.01], [3.81, 4.22, 47.07], [1.89, 2.23, 47.07], [1.9, 4.22, 47.04], [3.81, 2.23, 45.28], [1.89, 4.22, 45.09], [3.81, 2.23, 42.8], [1.89, 4.22, 42.61], [3.81, 2.23, 40.84], [5.72, 2.23, 40.81], [3.81, 0.23, 40.81], [1.91, 4.25, 38.88], [3.85, 2.27, 38.87], [1.89, 2.2, 36.94], [3.81, 4.22, 36.76], [3.83, 2.29, 36.86], [1.87, 4.37, 35.17], [3.84, 1.91, 35.09], [1.89, 0.23, 52.92], [7.64, 2.23, 52.72], [5.72, 4.23, 51.02], [7.63, 0.23, 50.97], [1.9, 2.22, 50.98], [7.64, 2.23, 48.99], [5.72, 4.22, 49.01], [7.63, 4.22, 47.07], [5.72, 2.23, 47.07], [5.72, 4.22, 47.04], [7.63, 2.23, 45.28], [5.72, 4.22, 45.09], [7.63, 2.23, 42.8], [5.72, 4.22, 42.61], [7.63, 2.23, 40.84], [1.9, 2.23, 40.81], [7.63, 0.23, 40.81], [5.71, 4.26, 38.87], [7.62, 2.14, 38.84], [5.77, 2.24, 36.84], [0.01, 4.17, 37.06], [7.64, 2.32, 36.95], [5.73, 4.23, 35.0], [0.1, 2.46, 34.73]], "relaxed_positions_A": [[4.9, 4.98, 8.11], [6.58, 0.99, 8.11], [4.22, 0.97, 7.56], [7.25, 4.96, 7.56], [3.85, 2.94, 8.98], [7.62, 6.94, 8.98], [3.89, 7.01, 9.04], [7.59, 3.02, 9.04], [1.9, 6.97, 10.45], [1.92, 2.98, 10.45], [5.69, 3.0, 10.6], [5.79, 6.99, 10.6], [1.95, 4.98, 11.78], [1.87, 0.99, 11.78], [5.75, 1.01, 11.95], [5.72, 4.99, 11.95], [3.74, 1.01, 13.34], [0.09, 5.0, 13.34], [3.77, 4.97, 13.38], [0.06, 0.98, 13.38], [3.25, 6.99, 14.67], [0.57, 3.0, 14.67], [3.05, 2.98, 14.71], [0.77, 6.97, 14.71], [4.6, 6.98, 16.71], [6.88, 2.99, 16.71], [4.4, 2.98, 16.74], [7.08, 6.96, 16.74], [3.88, 4.99, 18.03], [7.59, 1.01, 18.03], [3.91, 0.97, 18.07], [7.57, 4.96, 18.07], [1.91, 0.99, 19.49], [1.92, 4.98, 19.49], [5.7, 4.98, 19.62], [5.77, 0.99, 19.62], [1.95, 6.98, 20.84], [1.88, 2.99, 20.84], [5.74, 2.99, 20.97], [5.73, 6.98, 20.97], [3.74, 3.01, 22.39], [0.09, 7.0, 22.39], [3.77, 6.97, 22.43], [0.06, 2.98, 22.43], [3.25, 1.01, 23.72], [0.57, 5.0, 23.72], [3.05, 4.98, 23.75], [0.77, 0.99, 23.75], [4.6, 1.0, 25.75], [6.88, 4.99, 25.75], [4.4, 4.97, 25.78], [7.08, 0.98, 25.78], [3.88, 6.99, 27.07], [7.59, 3.0, 27.07], [3.91, 2.97, 27.11], [7.57, 6.96, 27.11], [1.92, 2.98, 28.54], [1.91, 6.96, 28.54], [5.71, 6.99, 28.66], [5.77, 3.0, 28.66], [2.12, 0.98, 29.88], [1.7, 4.97, 29.88], [5.75, 5.0, 30.01], [5.72, 1.01, 30.01], [3.66, 4.95, 31.28], [0.16, 0.96, 31.27], [3.84, 0.94, 31.61], [7.63, 4.93, 31.61], [3.41, 3.08, 32.77], [0.41, 7.07, 32.76], [3.11, 6.73, 32.88], [0.7, 2.74, 32.88], [5.72, 4.23, 52.94], [3.82, 6.23, 52.73], [1.9, 0.25, 51.03], [3.81, 4.23, 50.99], [5.73, 6.23, 51.0], [3.82, 6.23, 49.01], [1.9, 0.24, 49.03], [3.81, 0.25, 47.09], [1.9, 6.23, 47.09], [1.9, 0.25, 47.06], [3.81, 6.23, 45.29], [1.9, 0.25, 45.11], [3.81, 6.23, 42.82], [1.9, 0.25, 42.63], [3.81, 6.23, 40.86], [5.72, 6.23, 40.83], [3.81, 4.24, 40.83], [1.89, 0.27, 38.89], [3.81, 6.15, 38.87], [1.9, 6.26, 36.94], [3.83, 0.21, 37.08], [3.81, 6.33, 36.95], [1.92, 0.4, 35.19], [3.72, 6.46, 34.79], [1.9, 4.23, 52.94], [7.64, 6.23, 52.73], [5.73, 0.25, 51.03], [7.64, 4.23, 50.99], [1.9, 6.23, 51.0], [7.64, 6.23, 49.01], [5.73, 0.24, 49.03], [7.64, 0.25, 47.09], [5.72, 6.23, 47.09], [5.73, 0.25, 47.06], [7.64, 6.23, 45.29], [5.72, 0.25, 45.11], [7.64, 6.23, 42.82], [5.72, 0.25, 42.63], [7.64, 6.23, 40.86], [1.9, 6.23, 40.83], [7.64, 4.24, 40.83], [5.74, 0.28, 38.88], [7.61, 6.27, 38.9], [5.68, 6.21, 36.9], [7.6, 0.25, 36.79], [7.61, 6.29, 36.89], [5.71, 0.26, 35.01], [7.58, 5.91, 35.11], [5.72, 0.24, 52.94], [3.82, 2.25, 52.73], [1.9, 4.24, 51.03], [3.81, 0.24, 50.99], [5.73, 2.24, 51.0], [3.82, 2.24, 49.01], [1.9, 4.23, 49.03], [3.81, 4.24, 47.09], [1.9, 2.24, 47.09], [1.9, 4.24, 47.06], [3.81, 2.24, 45.29], [1.9, 4.24, 45.11], [3.81, 2.24, 42.82], [1.9, 4.24, 42.63], [3.81, 2.24, 40.86], [5.72, 2.24, 40.83], [3.81, 0.25, 40.83], [1.91, 4.26, 38.89], [3.84, 2.28, 38.9], [1.9, 2.22, 36.96], [3.81, 4.24, 36.79], [3.83, 2.3, 36.89], [1.87, 4.4, 35.19], [3.86, 1.92, 35.11], [1.9, 0.24, 52.94], [7.64, 2.25, 52.73], [5.73, 4.24, 51.03], [7.64, 0.24, 50.99], [1.9, 2.24, 51.0], [7.64, 2.24, 49.01], [5.73, 4.23, 49.03], [7.64, 4.24, 47.09], [5.72, 2.24, 47.09], [5.73, 4.24, 47.06], [7.64, 2.24, 45.29], [5.72, 4.24, 45.11], [7.64, 2.24, 42.82], [5.72, 4.24, 42.63], [7.64, 2.24, 40.86], [1.9, 2.24, 40.83], [7.64, 0.25, 40.83], [5.71, 4.27, 38.88], [7.64, 2.16, 38.87], [5.77, 2.27, 36.89], [0.01, 4.2, 37.09], [7.64, 2.34, 36.95], [5.73, 4.25, 35.02], [0.09, 2.47, 34.79]], "largest_force_eV_per_A": 0.016}, "run_times": ["structure search with the learned potential PET-MAD and D3 (168 atoms): 313 s on 16 vCPUs (AMD EPYC).", "r²SCAN+rVV10 potentials and edges of a bulk crystal in our DFT code, 2 runs (12 to 24 atoms): 9 to 14 s each on 16 vCPUs (AMD EPYC).", "HSE06 band edges of a bulk crystal in our DFT code (24 atoms): 10 s on 60 vCPUs (AMD EPYC).", "HSE06 band edges of a bulk crystal in our DFT code (12 atoms): 14 s on 16 vCPUs (AMD EPYC).", "r²SCAN+rVV10 relaxation of a slab in our DFT code, 3 runs (72 to 168 atoms): 52 to 495 s each on 16 vCPUs (AMD EPYC).", "r²SCAN+rVV10 single point of a slab in our DFT code, 3 runs (72 to 168 atoms): 80 to 558 s each on 16 vCPUs (AMD EPYC, Intel Xeon)."]}